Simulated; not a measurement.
{"material": "amorphous Si₆₄La₃₆ oxide", "family": "silicate, aluminate and oxynitride glasses", "design": {"Al": 0, "Mg": 0, "Sr": 0, "La": 36, "Y": 0, "Sc": 0, "Ta": 0, "Ti": 0, "nitrogen": 0}, "nominal_atomic_percent": {"Si": 22.7, "La": 12.77, "O": 64.54}, "method": "One small cell of this glass, which a learned potential quenched from the melt. r²SCAN in the DFT code relaxed the atoms without spin, in a cell whose volume the potential had set, and HSE06 was run on the result. A gap lies between a cell's highest filled and lowest empty levels at Γ, so tail and defect states count. The formation energy is from the elements' crystals and O₂ and N₂ molecules, with no correction. The quench is many orders of magnitude faster than any real melt's, and the glass has no hydrogen or pores, so a deposited film may be denser or lighter. This composition may crystallise or unmix when it is really melted.", "check_against_measurements": "None of these values has been checked against measurements.", "atoms_in_the_cell": {"La": 10, "O": 51, "Si": 18}, "shows_crystalline_order": false, "formation_energy_ev_per_atom": -3.208, "r2scan_gap_ev": 4.66, "hse06_gap_ev": 5.921, "relaxation": {"converged": true, "steps": 14, "energy_change_ev": -0.161, "largest_force_left_ev_per_angstrom": 0.026}, "structure_from_the_learned_potential": {"cubic_cell_side_angstrom": 10.556, "positions_angstrom": {"La": [[2.566, 9.626, 10.498], [9.203, 7.389, 0.458], [8.856, 0.682, 0.389], [2.738, 7.633, 6.903], [10.193, 5.802, 3.795], [5.169, 4.323, 5.693], [0.54, 1.695, 4.657], [5.411, 1.793, 8.924], [8.834, 9.214, 5.342], [5.584, 5.837, 9.478]], "O": [[6.456, 8.264, 9.998], [8.14, 5.894, 9.523], [3.891, 7.726, 4.217], [6.388, 3.773, 3.048], [2.924, 5.391, 0.377], [10.1, 9.373, 7.066], [5.549, 8.239, 2.236], [4.562, 8.97, 6.874], [4.188, 4.101, 8.282], [8.257, 5.699, 2.423], [1.4, 0.495, 6.334], [4.768, 1.736, 2.546], [7.177, 8.642, 7.398], [2.225, 1.335, 3.237], [5.965, 5.555, 1.071], [7.568, 9.522, 1.341], [3.042, 1.233, 9.355], [6.335, 8.311, 4.952], [7.059, 1.831, 1.284], [0.464, 0.901, 8.763], [2.261, 6.11, 2.858], [10.085, 2.229, 1.834], [4.834, 10.012, 0.437], [8.836, 5.966, 5.686], [6.043, 1.944, 6.599], [8.908, 9.023, 9.474], [1.975, 8.786, 2.656], [1.794, 3.076, 7.801], [10.264, 3.879, 5.279], [10.03, 7.891, 2.711], [5.878, 6.079, 3.688], [9.344, 3.64, 10.31], [0.249, 9.864, 1.076], [10.349, 10.186, 3.757], [1.345, 7.454, 4.867], [6.896, 3.668, 9.114], [8.585, 0.95, 5.844], [7.693, 3.541, 5.627], [7.072, 0.201, 9.082], [9.154, 4.16, 7.747], [2.937, 5.189, 6.312], [1.232, 2.832, 10.379], [0.638, 4.647, 1.564], [3.735, 3.01, 4.666], [5.54, 6.536, 6.88], [1.833, 5.592, 8.564], [3.474, 7.404, 9.441], [6.911, 1.499, 4.033], [1.027, 7.265, 10.542], [1.819, 9.271, 8.308], [3.041, 3.624, 2.223]], "Si": [[6.065, 9.112, 0.918], [7.311, 1.898, 5.582], [7.416, 9.198, 8.942], [0.363, 9.264, 2.565], [3.436, 2.369, 3.221], [5.449, 7.646, 3.715], [6.698, 5.262, 2.451], [2.235, 6.46, 9.893], [0.761, 10.275, 7.574], [2.684, 4.443, 7.714], [2.274, 4.908, 1.754], [6.323, 2.171, 2.651], [8.376, 4.333, 9.173], [5.849, 8.095, 6.573], [0.017, 3.305, 0.782], [8.996, 4.426, 6.159], [2.374, 7.55, 3.647], [1.666, 2.018, 9.042]]}}, "structure_relaxed_by_dft": {"cubic_cell_side_angstrom": 10.556, "positions_angstrom": {"La": [[2.545, 9.651, 0.039], [9.209, 7.442, 0.498], [8.84, 0.715, 0.356], [2.727, 7.696, 6.911], [10.185, 5.778, 3.818], [5.028, 4.293, 5.594], [0.976, 1.741, 4.751], [5.378, 1.825, 8.816], [8.787, 9.388, 5.306], [5.608, 5.841, 9.483]], "O": [[6.428, 8.258, 10.041], [8.106, 5.936, 9.5], [3.891, 7.717, 4.205], [6.419, 3.766, 3.096], [2.95, 5.378, 0.325], [10.122, 9.397, 6.994], [5.592, 8.204, 2.236], [4.565, 9.01, 6.879], [4.177, 4.098, 8.252], [8.237, 5.728, 2.396], [1.607, 0.379, 6.409], [4.867, 1.698, 2.606], [7.149, 8.575, 7.421], [2.247, 1.316, 2.879], [5.924, 5.466, 1.082], [7.55, 9.572, 1.36], [3.032, 1.236, 9.326], [6.311, 8.298, 4.957], [7.11, 1.882, 1.288], [0.448, 0.921, 8.721], [2.301, 6.109, 2.821], [10.077, 2.201, 1.746], [4.788, 10.006, 0.521], [8.879, 5.894, 5.652], [5.856, 2.038, 6.479], [8.868, 9.046, 9.473], [1.946, 8.771, 2.669], [1.79, 3.081, 7.754], [10.251, 3.764, 5.252], [9.954, 7.966, 2.844], [5.868, 6.057, 3.693], [9.372, 3.776, 10.338], [0.167, 9.814, 1.125], [10.471, 10.29, 3.846], [1.381, 7.392, 4.873], [6.94, 3.664, 9.087], [8.391, 0.927, 6.116], [7.658, 3.542, 5.695], [6.954, 0.172, 9.073], [9.21, 4.178, 7.753], [2.895, 5.15, 6.271], [1.236, 2.855, 10.321], [0.725, 4.57, 1.622], [3.457, 2.866, 4.614], [5.436, 6.538, 6.867], [1.866, 5.639, 8.539], [3.467, 7.454, 9.485], [7.026, 1.496, 4.048], [1.018, 7.218, 0.041], [1.727, 9.209, 8.423], [3.246, 3.688, 2.182]], "Si": [[6.059, 9.135, 0.938], [7.249, 1.925, 5.629], [7.364, 9.177, 8.947], [0.335, 9.299, 2.646], [3.463, 2.319, 3.082], [5.45, 7.627, 3.716], [6.696, 5.245, 2.451], [2.241, 6.481, 9.902], [0.781, 10.247, 7.6], [2.673, 4.453, 7.702], [2.35, 4.9, 1.732], [6.415, 2.168, 2.677], [8.402, 4.381, 9.159], [5.817, 8.084, 6.575], [0.038, 3.313, 0.764], [9.023, 4.359, 6.15], [2.375, 7.528, 3.633], [1.659, 2.02, 8.998]]}}, "run_times": ["a learned potential's quench at 7 K/ps in LAMMPS, 4 melts to a run, 4 runs (398 to 403 atoms): 2,760 to 3,183 s each on 4 vCPUs (AMD EPYC, Intel Xeon).", "a learned potential's quench of 6 small cells in LAMMPS (79 atoms): 180 s on 4 vCPUs (Intel Xeon).", "r²SCAN relaxation, 6 runs (79 atoms): 43 to 125 s each on 16 vCPUs (AMD EPYC, Intel Xeon).", "r²SCAN single point, 6 runs (79 atoms): 5 to 10 s each on 16 vCPUs (AMD EPYC, Intel Xeon).", "HSE06 single point, 6 runs (79 atoms): 12 to 37 s each on 16 vCPUs (AMD EPYC, Intel Xeon)."]}